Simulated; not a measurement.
{"series": "Single impacts of Ar at 15 eV on GaN(0001), with three Cl for every four top Ga atoms, along the normal", "what_changes": "the aim", "about": "These values are gathered from the members' own records, and the series may have further members that aren't given here. A pair of members is compared in the methods that have both. The methods disagree on it if two put it in opposite orders, each by more than any stated margin, and it's otherwise too close to tell if one is within that margin. Signs are counted likewise. A percentage is null where the mean size is within the margin. Agreement between methods doesn't show that they're right.", "quantities": [{"quantity": "the share of its energy that the projectile takes away, in %", "methods_and_checks": ["Each value is from one trajectory of a neutral atom into a slab at rest, by Born–Oppenheimer dynamics in VASP in the functional that is named. It hasn't been checked against measurements. The periodic cells are small, which can change what leaves and the damage. Such cells were tested against much larger ones with Ar, on a learned potential. Where either cell lost an atom off its top, both lost as many in about 70%. The counts of broken bonds differed by 28% of their mean. Bonds are judged by distance."], "members": [{"member": "a point 0.1 Å from the highest Ga atom", "note": "In r²SCAN: The Ar is reflected, and keeps 1.42 eV (9.5% of its energy). Nothing else leaves within 415 fs. Its own record lists a doubt.", "r²SCAN": 9.5}, {"member": "a point 0.1 Å from the highest atom, which is Cl", "note": "In r²SCAN: The Ar is reflected, and keeps 2.03 eV (13.6% of its energy). Nothing else leaves within 337 fs. Its own record lists a doubt.", "r²SCAN": 13.6, "PBEsol": 11.8, "RPBE": 13.1}, {"member": "a point 0.1 Å from the middle of the widest gap between the top atoms", "note": "In r²SCAN: The Ar is reflected, and keeps 2.46 eV (16.4% of its energy). Nothing else leaves within 267 fs. No bond is left broken or new.", "r²SCAN": 16.4}, {"member": "point 1 of an evenly scattered sequence", "note": "In r²SCAN: The Ar is reflected, and keeps 2.29 eV (15.3% of its energy). Nothing else leaves within 338 fs. Its own record lists a doubt.", "r²SCAN": 15.3}]}, {"quantity": "the projectile's greatest depth beneath the host's highest atom, in Å", "methods_and_checks": ["Each value is from one trajectory of a neutral atom into a slab at rest, by Born–Oppenheimer dynamics in VASP in the functional that is named. It hasn't been checked against measurements."], "members": [{"member": "a point 0.1 Å from the highest Ga atom", "note": "Its own record lists a doubt.", "r²SCAN": -1.44}, {"member": "a point 0.1 Å from the highest atom, which is Cl", "note": "Its own record lists a doubt.", "r²SCAN": -3.47, "PBEsol": -3.46, "RPBE": -3.52}, {"member": "a point 0.1 Å from the middle of the widest gap between the top atoms", "r²SCAN": -1.0}, {"member": "point 1 of an evenly scattered sequence", "note": "Its own record lists a doubt.", "r²SCAN": -1.34}]}, {"quantity": "the greatest kinetic energy of any of the slab's atoms, in eV", "methods_and_checks": ["Each value is from one trajectory of a neutral atom into a slab at rest, by Born–Oppenheimer dynamics in VASP in the functional that is named. It hasn't been checked against measurements."], "members": [{"member": "a point 0.1 Å from the highest Ga atom", "note": "Its own record lists a doubt.", "r²SCAN": 2.04}, {"member": "a point 0.1 Å from the highest atom, which is Cl", "note": "Its own record lists a doubt.", "r²SCAN": 8.68, "PBEsol": 8.61, "RPBE": 8.44}, {"member": "a point 0.1 Å from the middle of the widest gap between the top atoms", "r²SCAN": 2.48}, {"member": "point 1 of an evenly scattered sequence", "note": "Its own record lists a doubt.", "r²SCAN": 4.1}]}, {"quantity": "the potential energy at the step with the greatest force on the projectile, in eV", "methods_and_checks": ["Single points in VASP on structures from one r²SCAN trajectory for each member, counted from the slab at rest and the projectile far away. All the methods share those structures, and what an impact leaves is partly chance, so their agreement doesn't make a jump between members a trend. No such energy has been checked against a measurement."], "members": [{"member": "a point 0.1 Å from the highest Ga atom", "note": "Its own record lists a doubt.", "r²SCAN": 5.72, "r²SCAN+rVV10": 5.54, "PBEsol": 5.1, "RPBE": 6.16}, {"member": "a point 0.1 Å from the highest atom, which is Cl", "note": "Its own record lists a doubt.", "r²SCAN": 8.45, "r²SCAN+rVV10": 8.33, "PBEsol": 7.8, "RPBE": 8.6}, {"member": "a point 0.1 Å from the middle of the widest gap between the top atoms", "r²SCAN": 8.12, "r²SCAN+rVV10": 7.85, "PBEsol": 7.42, "RPBE": 9.15}, {"member": "point 1 of an evenly scattered sequence", "note": "Its own record lists a doubt.", "r²SCAN": 4.94, "r²SCAN+rVV10": 4.77, "PBEsol": 4.4, "RPBE": 5.33}], "agreement": {"margin": 0.2, "all methods": {"on_each_member's_sign": {"agree": 4, "disagree": 0}, "on_each_pair's_order": {"agree": 5, "disagree": 1}}, "r²SCAN+rVV10 against r²SCAN": {"on_each_member's_sign": {"agree": 4, "disagree": 0}, "on_each_pair's_order": {"agree": 6, "disagree": 0}, "mean_difference": -0.185, "mean_absolute_difference_as_percent_of_the_mean_size": 2.7, "mean_absolute_difference_in_changes_between_members_as_percent_of_their_mean_size": 3.6}, "PBEsol against r²SCAN": {"on_each_member's_sign": {"agree": 4, "disagree": 0}, "on_each_pair's_order": {"agree": 6, "disagree": 0}, "mean_difference": -0.627, "mean_absolute_difference_as_percent_of_the_mean_size": 9.2, "mean_absolute_difference_in_changes_between_members_as_percent_of_their_mean_size": 3.9}, "RPBE against r²SCAN": {"on_each_member's_sign": {"agree": 4, "disagree": 0}, "on_each_pair's_order": {"agree": 5, "disagree": 1}, "mean_difference": 0.503, "mean_absolute_difference_as_percent_of_the_mean_size": 7.4, "mean_absolute_difference_in_changes_between_members_as_percent_of_their_mean_size": 20.8}}}]}